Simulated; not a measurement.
{"formula": "Ba4GeSi", "space_group": "R-3m", "property": "Bader charges", "method": {"name": "r²SCAN, with Bader's analysis of the density", "program": "our DFT code", "known_error": "In our tests on over 100 crystals, our DFT code's and VASP's mean charges of an element differed by 0.01 e in the median, and by about 0.3 e at most, in perchlorates, where our DFT code's match a calculation with all the electrons."}, "notes": ["A Bader charge is not an oxidation state: in a salt it's usually smaller, and in an alloy it also counts how the atoms share the space.", "Our own script averages the atoms' charges, and gives any maximum of the density on a bond between two like atoms of a non-metal or metalloid to those atoms."], "caution": "The crystal's structure or ground state is in some doubt; see the notes after the results.", "values": {"mean_charges_e": {"Ba": 1.13, "Ge": -2.25, "Si": -2.27}, "mean_basin_volumes_Å3": {"Ba": 35.3, "Ge": 57.8, "Si": 57.4}}, "structure": {"cell": {"a": 5.66, "c": 27.731}, "sites": [["Ba", "6c", 0, 0, 0.1253], ["Ba", "6c", 0, 0, 0.3753], ["Ge", "3a", 0, 0, 0], ["Si", "3b", 0, 0, 0.5]], "relaxed_in": "r²SCAN", "starting_structure": "a guess, made by putting other elements into another crystal's structure, and relaxing or resizing it with learned potentials"}, "ground_state": {"method": "r²SCAN", "program": "our DFT code", "energy_above_hull_meV_per_atom": 34, "magnetic_order": "none"}, "notes_on_the_results": {"notes": ["The remaining notes are on the crystal's structure and ground state.", "In r²SCAN, a gap as narrow as this crystal's is often half the real one, or less."]}, "run_times": {"this_property": ["Our DFT code, r²SCAN single point with Bader charges (6 atoms, 196 k-points): 12 s on 4 vCPUs (AMD EPYC)."]}}